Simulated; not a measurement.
{"material": "I-42m Zr₃GeO₈(001) on P2₁/c TaON(100)", "family": "junctions of semiconductors and insulators", "design": {"substrate": "TaON", "film": "Zr3GeO8", "fit": 1}, "method": "One abrupt interface between two stoichiometric slabs in vacuum, at 0 K, with the film strained to the substrate. Indices are on the axes of each space group's standard setting. Each crystal was relaxed beforehand in r²SCAN+rVV10 in VASP. The learned potential PET-MAD ranked its faces and endings, and with D3 chose the arrangement, and but for magnetic metals and some other magnets set the film's thinning and inner displacements and each slab's far face, which DFT holds as they are. r²SCAN+rVV10 in our DFT code (PAW, 480 eV, dipole correction) relaxed up to 6 Å on each side of the interface, and the same atoms of each slab alone, for up to three pairs of endings. The values are those of the pair with the highest work of separation less the cost of its two cuts, which is the potential's less what the bare slabs gain in DFT. Band edges are those of the unstrained bulk crystals in HSE06, plus any spin–orbit shift from r²SCAN in VASP, lined up by the atoms' potentials in each slab's middle, and followed to the interface along any field there.", "check_against_measurements": {"summary": "The valence offsets were compared with published measurements on 103 pairs, whatever face was measured, and the conduction offsets on 40, many of them derived from measured gaps. They were 0.91 and 0.93 eV off (root mean square). Half of the valence offsets were within 0.38 eV, but 19 missed by over 1 eV, and the worst by 3.9 eV. Sorted afterwards, those with a face that is said to be made neutral by a partly filled plane, or with a warning of a field, did no better than predicting no change, and those with a gap of over 6 eV were about 1.2 eV off. The work and the dipole are unchecked. About a fifth of the library was added after this comparison: most of its magnets, ordered alloys and semimetals, every crystal of over 24 atoms, and those with Pr, Nd or a noble gas.", "properties": {"valence offset": {"bar": "missed, with a mean error in a change of 0.92 eV, against a bar of 0.35 and 1.76 for predicting no change", "least_change_taken_as_resolved": "0.95 eV"}, "conduction offset": {"bar": "missed, with a mean error in a change of 0.70 eV, against a bar of 0.35 and 1.42 for predicting no change", "least_change_taken_as_resolved": "0.95 eV"}}}, "known_limit": "Our DFT code often warns that a k-mesh, which is shifted off Γ, lacks the crystal's symmetry. For 107 bulk crystals with that warning, the HSE06 gaps were within 0.1 eV of VASP's. Its effect on the slabs is untested.", "warnings": ["Nothing tests how far the two crystals would react in time, or whether this interface could be grown. Other faces, endings or oxygen contents can give very different values."], "caution": "Some of these results are doubtful; see the notes after them.", "substrate": {"formula": "TaON", "space_group": "P2_1/c", "lattice_lengths_A": [4.957, 5.031, 5.174], "face": "(100)", "cells_in_the_ending": 1, "outer_planes_before_relaxing": "O₂, Ta₂ at 1.1 Å, N₂ at 1.9 Å, N₂ at 2.4 Å", "on_the_relaxed_bare_face": "each element's outermost atom lies at a depth of 0.0 Å for O, 1.1 Å for Ta and 1.7 Å for N", "hse06_gap_eV": 3.08, "r2scan_rvv10_gap_without_spin_orbit_coupling_eV": 2.31, "spin_orbit_coupling_included": true, "bare_ionisation_energy_eV": 7.83, "bare_electron_affinity_eV": 4.75}, "film": {"formula": "Zr3GeO8", "space_group": "I-42m", "lattice_lengths_A": [5.009, 5.009, 10.454], "face": "(001)", "cells_in_the_ending": 1, "outer_planes_before_relaxing": "O₂, Zr₂ at 1.0 Å, O₂ at 1.9 Å, O₂ at 2.6 Å", "on_the_relaxed_bare_face": "each element's outermost atom lies at a depth of 0.0 Å for O, 0.9 Å for Zr and 3.5 Å for Ge", "note": "The lattice lengths are the unstrained crystal's, and the bare levels the strained film's.", "hse06_gap_eV": 5.72, "r2scan_rvv10_gap_without_spin_orbit_coupling_eV": 4.58, "spin_orbit_coupling_included": true, "bare_ionisation_energy_eV": 8.8, "bare_electron_affinity_eV": 3.09}, "fit": "1 cell of Zr₃GeO₈(001) on 1 of TaON(100), with [100] along [010], in 26.0 Å² and 96 atoms; the film is strained by +3.3% and +0.4% in the plane and −0.9% along its normal", "values": {"valence_offset_eV": -1.66, "conduction_offset_eV": 0.98, "work_of_separation_J_per_m2": 3.03, "shortest_distance_across_A": 2.02, "interface_dipole_eV": -0.69, "alignment": "straddling (type I), with the lower conduction edge in TaON and the higher valence edge in TaON"}, "standard_errors": {}, "definitions": {"valence_offset_eV": "The film's valence edge less the substrate's.", "conduction_offset_eV": "The film's conduction edge less the substrate's.", "work_of_separation_J_per_m2": "The energy to part the interface into two relaxed slabs, with the film still strained.", "shortest_distance_across_A": "The shortest distance between an atom of the substrate and one of the film.", "interface_dipole_eV": "How far joining raises the film's levels against the substrate's, from where a common vacuum level puts them."}, "search": ["the learned potential PET-MAD, with D3's dispersion, relaxed 32 placings of 2 pairs of endings, and has a work of separation of 3.04 J/m² for this one", "TaON ends, before relaxing and in one cell of its face, in O₂, Ta₂ at 1.1 Å, N₂ at 1.9 Å, N₂ at 2.4 Å", "Zr₃GeO₈ ends, before relaxing and in one cell of its face, in O₂, Zr₂ at 1.0 Å, O₂ at 1.9 Å, O₂ at 2.6 Å"], "other_endings": ["in the same DFT with Zr₃GeO₈ ending in O₂, ZrGe at 0.9 Å, O₂ at 1.9 Å, O₂ at 2.6 Å, which ranks 0.27 J/m² behind: valence offset −1.48 eV, conduction offset +1.16 eV, dipole −0.66 eV and work of separation 2.75 J/m², with a bare ionisation energy of 8.65 eV for Zr₃GeO₈ and O–Ta nearest across (its joined cell's furthest atom, of O, moved 0.76 Å)"], "bonding": "shortest distance across 2.02 Å (O–Ta, the film's atom first); contacts within 1.17 times their covalent radii and 0.7 Å of both atoms' shortest: O–Ta 7.7 per nm² at 2.02–2.09 Å, Zr–O 7.7 per nm² at 2.03–2.09 Å", "structure": {"cell_A": [[5.031, 0.0, 0.0], [0.0, 5.174, 0.0], [0.0, 0.0, 53.76]], "symbols": "O O Ta Ta N N N N Ta Ta O O O O Ta Ta N N N N Ta Ta O O O O Ta Ta N N N N Ta Ta O O O O Ta Ta N N N N Ta Ta O O O O Zr Ge O O O O Zr Zr O O O O Zr Ge O O O O Zr Zr O O O O Zr Ge O O O O Zr Zr O O O O Zr Ge O O O O Zr Zr O O", "substrate_atoms": 48, "positions_from_the_learned_potential_A": [[1.17, 0.21, 7.13], [1.35, 2.8, 7.13], [0.36, 3.99, 8.28], [2.16, 1.4, 8.27], [3.77, 0.17, 8.87], [3.78, 2.76, 8.87], [1.29, 0.06, 9.62], [1.22, 2.64, 9.62], [4.75, 1.4, 10.23], [2.79, 3.99, 10.23], [4.15, 4.88, 11.36], [3.4, 2.29, 11.36], [0.86, 1.37, 12.01], [1.66, 3.96, 12.01], [0.22, 4.83, 13.12], [2.29, 2.24, 13.12], [3.74, 1.0, 13.85], [3.81, 3.58, 13.85], [1.29, 0.89, 14.41], [1.23, 3.47, 14.41], [4.81, 2.23, 15.14], [2.74, 4.81, 15.14], [4.17, 0.5, 16.26], [3.38, 3.08, 16.26], [0.86, 2.21, 16.88], [1.65, 4.8, 16.88], [0.22, 0.48, 18.0], [2.29, 3.06, 18.0], [3.74, 1.82, 18.74], [3.81, 4.41, 18.74], [1.29, 1.71, 19.3], [1.23, 4.3, 19.3], [4.81, 3.05, 20.03], [2.74, 0.46, 20.03], [4.16, 1.34, 21.14], [3.39, 3.92, 21.15], [0.88, 3.01, 21.76], [1.64, 0.43, 21.76], [0.22, 1.29, 22.89], [2.29, 3.88, 22.89], [3.74, 2.65, 23.63], [3.8, 0.08, 23.63], [1.27, 2.51, 24.18], [1.24, 5.09, 24.16], [4.82, 3.88, 24.92], [2.73, 1.29, 24.93], [3.95, 2.33, 26.11], [3.53, 4.88, 26.07], [3.84, 0.89, 46.63], [1.54, 3.31, 46.63], [0.18, 4.69, 45.71], [2.69, 2.1, 45.95], [1.56, 1.02, 45.01], [3.82, 3.18, 45.01], [1.15, 3.71, 44.06], [4.23, 0.48, 44.06], [2.7, 4.68, 43.13], [0.18, 2.1, 43.25], [1.7, 1.11, 42.28], [3.68, 3.07, 42.28], [1.27, 3.62, 41.51], [4.11, 0.56, 41.51], [2.69, 2.09, 40.58], [0.18, 4.68, 40.58], [4.14, 3.59, 39.65], [1.24, 0.6, 39.65], [3.68, 1.09, 38.93], [1.71, 3.09, 38.93], [0.18, 2.09, 37.96], [2.69, 4.68, 38.03], [4.21, 3.68, 37.06], [1.17, 0.49, 37.06], [3.79, 1.03, 36.33], [1.59, 3.15, 36.33], [0.18, 4.68, 35.41], [2.69, 2.09, 35.41], [1.62, 1.0, 34.48], [3.76, 3.18, 34.48], [1.16, 3.68, 33.75], [4.22, 0.5, 33.75], [2.69, 4.68, 32.78], [0.18, 2.09, 32.85], [1.67, 1.07, 31.85], [3.68, 3.07, 31.84], [1.22, 3.6, 31.2], [4.08, 0.51, 31.15], [2.7, 2.05, 30.26], [0.12, 4.61, 30.23], [4.14, 3.59, 29.17], [1.14, 0.54, 29.25], [3.61, 1.07, 28.61], [1.72, 3.05, 28.77], [0.2, 2.1, 27.75], [2.42, 4.71, 27.77], [0.83, 3.83, 26.64], [1.57, 1.14, 26.64]], "relaxed_positions_A": [[1.17, 0.21, 7.13], [1.35, 2.8, 7.13], [0.36, 3.99, 8.28], [2.16, 1.4, 8.27], [3.77, 0.17, 8.87], [3.78, 2.76, 8.87], [1.29, 0.06, 9.62], [1.22, 2.64, 9.62], [4.75, 1.4, 10.23], [2.79, 3.99, 10.23], [4.15, 4.88, 11.36], [3.4, 2.29, 11.36], [0.86, 1.37, 12.01], [1.66, 3.96, 12.01], [0.22, 4.83, 13.12], [2.29, 2.24, 13.12], [3.74, 1.0, 13.85], [3.81, 3.58, 13.85], [1.29, 0.89, 14.41], [1.23, 3.47, 14.41], [4.81, 2.23, 15.14], [2.74, 4.81, 15.14], [4.17, 0.5, 16.26], [3.38, 3.08, 16.26], [0.86, 2.21, 16.88], [1.65, 4.8, 16.88], [0.22, 0.48, 18.0], [2.29, 3.06, 18.0], [3.74, 1.82, 18.74], [3.81, 4.41, 18.74], [1.29, 1.71, 19.3], [1.23, 4.3, 19.3], [4.81, 3.05, 20.03], [2.74, 0.46, 20.03], [4.16, 1.33, 21.15], [3.39, 3.92, 21.15], [0.87, 3.02, 21.77], [1.65, 0.44, 21.76], [0.22, 1.29, 22.89], [2.29, 3.88, 22.89], [3.74, 2.65, 23.63], [3.8, 0.07, 23.63], [1.27, 2.52, 24.19], [1.24, 5.11, 24.17], [4.82, 3.89, 24.91], [2.73, 1.3, 24.92], [3.93, 2.34, 26.13], [3.55, 4.89, 26.08], [3.84, 0.89, 46.63], [1.54, 3.31, 46.62], [0.18, 4.68, 45.7], [2.69, 2.1, 45.95], [1.56, 1.02, 45.01], [3.82, 3.18, 45.01], [1.15, 3.71, 44.05], [4.23, 0.48, 44.05], [2.69, 4.68, 43.13], [0.18, 2.1, 43.25], [1.7, 1.11, 42.28], [3.68, 3.07, 42.28], [1.27, 3.61, 41.51], [4.1, 0.56, 41.51], [2.69, 2.09, 40.58], [0.18, 4.68, 40.58], [4.14, 3.58, 39.65], [1.24, 0.6, 39.65], [3.68, 1.09, 38.93], [1.71, 3.09, 38.93], [0.18, 2.09, 37.96], [2.69, 4.68, 38.03], [4.21, 3.68, 37.05], [1.17, 0.49, 37.05], [3.79, 1.03, 36.33], [1.59, 3.15, 36.33], [0.18, 4.68, 35.4], [2.69, 2.09, 35.4], [1.62, 1.0, 34.47], [3.76, 3.18, 34.47], [1.16, 3.68, 33.75], [4.22, 0.5, 33.75], [2.69, 4.68, 32.78], [0.18, 2.09, 32.85], [1.67, 1.07, 31.87], [3.68, 3.07, 31.85], [1.22, 3.6, 31.21], [4.09, 0.51, 31.17], [2.7, 2.05, 30.24], [0.12, 4.61, 30.23], [4.13, 3.59, 29.19], [1.15, 0.54, 29.26], [3.61, 1.06, 28.62], [1.71, 3.05, 28.79], [0.19, 2.11, 27.75], [2.41, 4.7, 27.75], [0.84, 3.82, 26.64], [1.56, 1.13, 26.65]], "largest_force_eV_per_A": 0.045}, "notes_on_the_results": {"warnings": ["In the slab of Zr₃GeO₈, the elements' potentials have shifted from the bulk's by amounts that differ by 0.25 eV, and their mean places its edges.", "The joined cell has rearranged, moving an atom of O in Zr₃GeO₈ by 1.7 Å, and another search could end elsewhere."]}, "run_times": ["structure search with the learned potential PET-MAD and D3 (96 atoms): 241 s on 16 vCPUs (AMD EPYC).", "r²SCAN+rVV10 potentials and edges of a bulk crystal in our DFT code, 2 runs (12 atoms): 6 to 9 s each on 16 vCPUs (AMD EPYC, Intel Xeon).", "HSE06 band edges of a bulk crystal in our DFT code, 2 runs (12 atoms): 8 to 13 s each on 16 vCPUs (AMD EPYC).", "r²SCAN+rVV10 relaxation of a slab in our DFT code, 5 runs (48 to 96 atoms): 31 to 211 s each on 16 vCPUs (AMD EPYC).", "r²SCAN+rVV10 single point of a slab in our DFT code, 5 runs (48 to 96 atoms): 15 to 56 s each on 16 vCPUs (AMD EPYC)."]}